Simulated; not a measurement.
{"reaction": "Ni(PF3)3 + SiH4 → NiH(SiH3)(PF3)3", "what": "Oxidative addition in the gas: the metal inserts into the Si–H bond of SiH4.", "about": "One reaction of two uncharged molecules in the gas. The first is a precursor for atomic layer or chemical vapour deposition, a fragment of one or the product of its earlier exchanges, and the other a co-reactant, etchant, by-product or radical that it may meet. Such reactions run where doses overlap, and are only analogues of those on a surface. The reaction was listed by rule, so the same pair may react faster in another way, and its molecules may never have been made. Each is taken as a monomer, though some, such as BH3 and many of Al's, dimerise. Formulas show which atoms are joined, and no multiple bonds.", "method": {"program": "PySCF 2.15.1, in Gaussian basis sets with density fitting. Elements beyond Kr have scalar-relativistic core potentials, and lighter ones no relativity.", "search": "The learned potential OrbMol-v2 searched each molecule's shapes, conformers and spins. It sought the path from random guesses with the bonds half made, and by drawing the free molecules together, and followed each saddle down on both sides. Isomers of one complex are taken to interconvert freely.", "structures": "The lowest few forms of each molecule and the lowest path's saddles were relaxed in ωB97X-D3(BJ), in def2-TZVP with def2-SVP on C and H. So were that path's intermediates, and the reactants' complex and the deepest one where the potential binds them by over 34 kJ/mol, in one whole spin. That functional also gave the harmonic vibrations (by finite differences), the dipoles, the Mayer bond orders and the Hirshfeld charges, whose free atoms are spherical, spin-restricted Hartree–Fock ones.", "energies": "Single points on those structures in def2-TZVPD, with no counterpoise correction. ωB97M-V is the main method, and each molecule has the spin that is lowest in it. Open shells are unrestricted, and so is a singlet saddle, pair's complex or molecule with a partly filled d shell, where ωB97X-D3(BJ) finds that lower. Those states were tested for stability only in that functional, from which the others start. The d⁰ molecules of Cr, Ru and Os were tested too, unless a doubt says otherwise, but are taken as open shells only where all four functionals prefer that by 8 kJ/mol or more, since exact exchange favours it. Other singlet molecules are restricted and untested. r²SCAN has no exact exchange, and usually puts barriers too low. Spin–orbit coupling is left out, but for the levels of free O, OH and halogen atoms, which are from separate first-order PBE0 runs in our DFT code.", "thermal_terms": "Ideal gases at 1 bar, of rigid rotors with unscaled harmonic vibrations, each in one conformer. The entropy of modes under about 100 cm⁻¹ is damped by Grimme's formula. All the methods share these terms."}, "known_errors": ["Against measurements on small molecules, ωB97M-V missed three of our five marks. Its reaction enthalpies are off by 7 kJ/mol on average (8%) in 27 cases with no transition metal, which passed, and by 20 (24%) in 14 with one, which missed. Its 16 rates of abstraction are off threefold on average, which passed. Its 12 other rates are off twentyfold, and their changes between like cases by 106%, which missed. The worst are its only two of transition metals: Ti(NMe2)4 with NH3 is ten million times too slow, for no known reason, and Fe(CO)4 with H2, which changes spin, 20,000 times too fast. Its 20 activation energies are off by 7 kJ/mol (42%), which missed. In that order CCSD(T), which lacks that Ti case, is off by 6%, 16%, elevenfold, eightfold and 21%. Four more cases have no calculated rate. Nearly all the rates are of silanes and germanes, and none is of Mo, W, Ru, Rh or Ir, nor of an exchange between centres, a silylation, an addition to an oxo or a transfer of O.", "In 47 random cases with a rate, most of them small, a separate search from other random starts gave one over ten times higher in 1 (2%), by 300,000 times, and over ten times lower in 2.", "DFT refines only the potential's lowest saddle for a stage, unless that fails. "], "molecules": {"Ni(PF3)3": {"spin": "singlet", "dipole_D": 0.12, "symmetry_number": 6}, "SiH4": {"spin": "singlet", "reacting_bonds": ["Si–H 1.48 Å, order 0.96"], "charges_e": ["Si +0.29"], "dipole_D": 0.0, "symmetry_number": 12}, "NiH(SiH3)(PF3)3": {"search": "This form is from a further search, which tried other starts in this spin. It's 211 kJ/mol under the first search's in ωB97M-V, from which the path was sought.", "spin": "singlet", "other_spins_over_it_kJ_mol": {"triplet": {"ωB97M-V": 210.8, "PW6B95-D3(BJ)": 193.6, "PBE0-D3(BJ)": 198.7, "r²SCAN-D4": 214.4}}, "reacting_bonds": ["Ni–Si 2.27 Å, order 0.75", "Ni–H 1.49 Å, order 0.65"], "charges_e": ["Ni -0.23"], "dipole_D": 0.38, "symmetry_number": 3}}, "the_parted_bond_in_the_product": "Si–H 3.76 Å, order 0.07", "reaction_enthalpy_at_298_K_kJ_mol": {"ωB97M-V": -28.8, "PW6B95-D3(BJ)": -19.3, "PBE0-D3(BJ)": -39.1, "r²SCAN-D4": -61.0, "range": "41.7 kJ/mol, 113% of their mean size", "signs": "agree"}, "of_which_zero_point_kJ_mol": 7.9, "reaction_entropy_at_298_K_J_mol_K": -165.5, "ωB97M-V_reaction_free_energy_at_1_bar_kJ_mol": {"100 °C": 32.9, "200 °C": 49.1, "300 °C": 65.1, "400 °C": 80.7}, "paths": [{"whole_spin": "singlet", "tries": 240, "path": "None was found, which doesn't show that the reaction is slow."}], "doubts": ["Some of these results are doubtful; see the notes after them."], "notes_on_the_results": {"doubts": ["In ωB97X-D3(BJ) NiH(SiH3)(PF3)3 has a singlet form at least 35 kJ/mol lower, in which a new H–Si bond has formed, so it may not last.", "The product's new ligands are 180° apart. No lower minimum was found with them side by side."]}, "run_times": ["search over shapes, conformers and spins, with the learned potential OrbMol-v2, 3 runs (5 to 18 atoms): 13 to 94 s each on 4 vCPUs (AMD EPYC, Intel Xeon).", "ωB97X-D3(BJ) relaxations and vibrations, and single points in four functionals, in PySCF, 3 runs (13 to 18 atoms): 1,761 to 10,016 s each on 32 vCPUs (AMD EPYC).", "ωB97X-D3(BJ) relaxations and vibrations, and single points in four functionals, in PySCF (5 atoms): 24 s on 4 vCPUs (AMD EPYC).", "search for a reaction's path, with the learned potential OrbMol-v2, 4 runs (18 atoms): 302 to 872 s each on 16 vCPUs (AMD EPYC, Intel Xeon).", "ωB97X-D3(BJ) saddle search and vibrations, and single points in four functionals, in PySCF (18 atoms): 11,406 s on 32 vCPUs (AMD EPYC)."]}